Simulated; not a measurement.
{"formula": "Sc3Mn2Si3", "space_group": "Cmcm", "property": "plasma frequency and Fermi velocity", "method": {"name": "r²SCAN", "program": "The DFT code and BoltzTraP2 26.3.1", "known_error": "In our tests on 28 metals, its plasma frequencies missed the measured ones by 13% in the median and were mostly too high, most of all in the magnets Fe and FeSn, at 1.7 and 2.6 times the measured."}, "notes": ["BoltzTraP2 interpolated the bands from 363 irreducible k-points. The sums over the Fermi surface are at 300 K, without spin–orbit coupling. The plasma frequency is Drude's, unscreened. All electrons are taken to have one mean free path λ, which isn't calculated. Correlations that make electrons heavier are left out.", "These are the figures of the magnetic order that is given, and can change much with that order.", "The remaining notes are on the crystal's structure and ground state.", "r²SCAN can give a metal moments that are too large, or that the real one lacks, and can choose the wrong order."], "structure": {"cell": {"a": 3.969, "b": 10.389, "c": 13.135}, "sites": [["Sc", "4c", 0, 0.1443, 0.25], ["Sc", "8f", 0, 0.4302, 0.1149], ["Mn", "8f", 0, 0.2801, 0.5855], ["Si", "4c", 0, 0.844, 0.25], ["Si", "8f", 0, 0.1046, 0.0407]], "relaxed_in": "r²SCAN", "starting_structure": "a guess, made by putting other elements into another crystal's structure, and relaxing or resizing it with learned potentials"}, "values": {"plasma_frequency_eV": 1.82, "rms_fermi_velocity_1e5_m_per_s": 1.85, "resistivity_times_mean_free_path_1e-16_ohm_m2": 29.8, "lowest_plasma_frequency_eV": 1.59, "highest_plasma_frequency_eV": 2.01, "resistivity_times_mean_free_path_along_best_axis_1e-16_ohm_m2": 23.8, "resistivity_times_mean_free_path_along_worst_axis_1e-16_ohm_m2": 41.4}, "ground_state": {"method": "r²SCAN", "program": "dft", "energy_above_hull_meV_per_atom": 2, "magnetic_order": "antiferromagnetic"}, "notes_on_the_results": {"notes": ["The plasma frequency is 2.01 eV along c, 1.84 along a and 1.59 along b, with a root mean square of 1.82. On their own k-mesh, these sums have 0.63 states per eV and atom at the Fermi level.", "The resistivity times λ is 23.8 × 10⁻¹⁶ Ω m² along c, 28.8 along a and 41.4 along b, with a harmonic mean of 29.8."]}, "run_times": {"this_property": ["r²SCAN single point with band energies, 5 runs (16 atoms, 450 k-points, spin-polarised): from 58 s (bands at 60 k-points) to 2.0 min (bands at 320 k-points) on 16 vCPUs (AMD EPYC), summing to 7.5 min.", "BoltzTraP2, band interpolation and Boltzmann transport, 3 runs (16 atoms, 14 bands): from 4 s (60 irreducible k-points) to 6 s (363 irreducible k-points) on 4 vCPUs (AMD EPYC), summing to 14 s.", "Together these used 2.0 vCPU-hours."]}}